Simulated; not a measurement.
{"formula": "BaAu3Sn", "space_group": "P4/nmm", "property": "orbital make-up of the electronic states", "method": {"name": "r²SCAN, with Löwdin's projections of the states", "program": "our DFT code", "known_error": "In our tests on 61 crystals, our DFT code and VASP agreed within 0.05 eV on a centre and 1 point on a share nine times in ten, but another choice of orbitals often changes a share by 10 to 60% of itself, and typically moves a centre by 0.1 eV, or by 0.3 for an early metal's d and 0.7 for a metal's p."}, "notes": ["Our DFT code projects the states on free atoms' orbitals, made orthogonal by Löwdin's method, and our own script averages over energy, so counts and shares are approximate.", "A shell's centre is the mean energy of the middle 80% of its filled states, over all its element's atoms, and its marks are the means around their 10% and 90% points. Its count includes its share of the bonds, so a formally empty shell has one too.", "Energies are from the Fermi level, and states are counted down to −12 eV, or −17 for Ba 5p, Sn 5s and Sn 5p. A shell may have gaps between its marks, so its centre is a mean and needn't be a level. Weight in a distant band can pull a mark far out, and the centre too.", "Densities of states are of both spins, and are converged to about 5%, except beside narrow peaks and in dips. Those at the Fermi level are averaged over about 0.1 eV, so beside a steep edge they take in its tail.", "The empty d shell of Ba is projected on for the shares, and not for the counts.", "The d shell of Ba is wide enough to take in part of the neighbours' states, so its weight at the Fermi level can be too high.", "These states are calculated without spin–orbit coupling, which would split Au 5d, Ba 5p and Sn 5p."], "caution": "Some of these results are doubtful; see the notes after them.", "structure": {"origin_choice": 2, "cell": {"a": 6.732, "c": 5.676}, "sites": [["Ba", "2a", 0.75, 0.25, 0], ["Au", "2c", 0.25, 0.25, 0.2086], ["Au", "4e", 0, 0, 0.5], ["Sn", "2c", 0.25, 0.25, 0.7365]], "relaxed_in": "r²SCAN", "starting_structure": "a guess, made by putting other elements into a structure that a learned potential had relaxed, and scaling its cell"}, "values": {"filled_shells": {"Ba 5p": {"electrons_per_atom": 6.0, "centre_eV": -14.0, "lower_mark_eV": -14.1, "upper_mark_eV": -13.8}, "Au 5d": {"electrons_per_atom": 9.8, "centre_eV": -4.56, "lower_mark_eV": -5.8, "upper_mark_eV": -3.2}, "Sn 5s": {"electrons_per_atom": 1.6, "centre_eV": -7.92, "lower_mark_eV": -9.8, "upper_mark_eV": -2.4}, "Sn 5p": {"electrons_per_atom": 3.3, "centre_eV": -3.31, "lower_mark_eV": -6.5, "upper_mark_eV": -0.8}}, "states_at_the_fermi_level_per_eV_per_atom": 0.47, "mean_states_per_eV_per_atom_in_ranges_from_the_fermi_level": {"−1.5 to 0 eV": 0.32, "−0.3 to 0 eV": 0.37, "0 to 0.3 eV": 0.47, "0 to 1.5 eV": 0.42}, "shares_at_the_fermi_level_percent": {"Ba 5d": 30, "Sn 5p": 18, "Au 5d": 7, "Sn 5s": 4, "the rest": 41}, "states_at_the_fermi_level_per_eV_per_atom_of_its_element": {"Ba 5d": 0.72, "Au 5d": 0.058, "Sn 5s": 0.083, "Sn 5p": 0.42}}, "ground_state": {"method": "r²SCAN", "program": "our DFT code", "energy_above_hull_meV_per_atom": 13, "magnetic_order": "none"}, "notes_on_the_results": {"notes": ["Within 1.5 eV of the Fermi level the density of states, per eV and atom and averaged over about 0.1 eV, is highest (0.49) at +0.05 eV. Within 1.5 eV of the Fermi level it is lowest (0.13) at −0.55 eV.", "The rest of the states lies in shells that aren't named, such as most elements' outer s, or in no orbital, as between the atoms. At the Fermi level it is so large that the named shells are a poor description. Most metals' empty p shells aren't projected on, so their neighbours' counts and shares take in part of that weight."]}, "run_times": {"this_property": ["Our DFT code, r²SCAN single point with density of states, 2 runs (10 atoms, 6×6×6 k-mesh, 1,200-point k-mesh for the density of states): 31 to 46 s each on 16 vCPUs (Intel Xeon).", "Of these, the runs added for the analysis of the shells (methods run: r²SCAN) used 8.3 vCPU-minutes.", "Of these, the runs added for the analysis of the Fermi level (methods run: r²SCAN) used 12 vCPU-minutes.", "A calculation may also rest on runs that weren't added for it."]}}